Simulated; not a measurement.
{"series": "Core-level shifts of the host's atoms around a guest on a site of N next to an interstitial Be in wurtzite GaN", "what_changes": "the guest and the charge, and with them at times the shape or the kind of site", "about": "These values are gathered from the members' own records, and the series may have further members that aren't given here. A pair of members is compared in the methods that have both. The methods disagree on it if two put it in opposite orders, each by more than any stated margin, and it's otherwise too close to tell if one is within that margin. Signs are counted likewise. A percentage is null where the mean size is within the margin. Agreement between methods doesn't show that they're right.", "quantities": [{"quantity": "the Ga 2p shift of the defect's own Ga, or else of the one whose bonds it changes most, or if our count of bonds finds none, of the one within 5.5 Å that has the largest initial-state shift, against its own site in the perfect crystal (or, if it's on none, the mean of the sites), in eV", "methods_and_checks": ["Each is a ΔSCF shift in VASP, with a whole core hole, on r²SCAN's structure in a cell of 156 sites, and is positive for a higher binding energy. A small v is a vacancy. This method missed its lab check: r²SCAN's shifts of hosts' atoms were a mean 56% off those measured for the same bonds at surfaces, at interfaces and in films, mostly too large at charged defects and too small at neutral ones, and its shifts of guests were 89% off. That of Si–H in silicon had the wrong sign, and no metal's line was checked."], "members": [{"member": "As_N–Be_i(+2)", "note": "The Ga is on or near a site of its own, 2.3 Å from the nearest part of the defect, and has 3 N at 1.89 to 2.02 Å, 1 As at 2.26 Å and 1 Be at 2.58 Å.", "r²SCAN": 0.88, "HSE06": 0.89, "PBEsol": 0.86}, {"member": "P_N–Be_i(+2)", "note": "The Ga is on or near a site of its own, 2.2 Å from the nearest part of the defect, and has 3 N at 1.89 to 2.03 Å, 1 P at 2.20 Å and 1 Be at 2.59 Å.", "r²SCAN": 0.86, "HSE06": 0.87, "PBEsol": 0.85}], "agreement": {"margin": 0.1, "all methods": {"on_each_member's_sign": {"agree": 2, "disagree": 0}, "on_each_pair's_order": {"agree": 0, "disagree": 0, "too_close_to_tell": 1}}, "HSE06 against r²SCAN": {"on_each_member's_sign": {"agree": 2, "disagree": 0}, "on_each_pair's_order": {"agree": 0, "disagree": 0, "too_close_to_tell": 1}, "mean_difference": 0.01, "mean_absolute_difference_as_percent_of_the_mean_size": 1.1, "mean_absolute_difference_in_changes_between_members_as_percent_of_their_mean_size": null}, "PBEsol against r²SCAN": {"on_each_member's_sign": {"agree": 2, "disagree": 0}, "on_each_pair's_order": {"agree": 0, "disagree": 0, "too_close_to_tell": 1}, "mean_difference": -0.015, "mean_absolute_difference_as_percent_of_the_mean_size": 1.7, "mean_absolute_difference_in_changes_between_members_as_percent_of_their_mean_size": null}}}]}